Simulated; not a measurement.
{"reaction": "Ti(CH3)Cl3 + NH2 → Ti(CH2)Cl3 + NH3", "what": "Abstraction in the gas: NH2 takes H from C.", "about": "One reaction of two uncharged molecules in the gas. The first is a precursor for atomic layer or chemical vapour deposition, a fragment of one or the product of its earlier exchanges, and the other a co-reactant, etchant, by-product or radical that it may meet. Such reactions run where doses overlap, and are only analogues of those on a surface. The reaction was listed by rule, so the same pair may react faster in another way, and its molecules may never have been made. Each is taken as a monomer, though some, such as BH3 and many of Al's, dimerise. Formulas show which atoms are joined, and no multiple bonds.", "method": {"program": "PySCF 2.15.1, in Gaussian basis sets with density fitting. Elements beyond Kr have scalar-relativistic core potentials, and lighter ones no relativity.", "search": "The learned potential OrbMol-v2 searched each molecule's shapes, conformers and spins. It sought the path from random guesses with the bonds half made, and by drawing the free molecules together, and followed each saddle down on both sides. Isomers of one complex are taken to interconvert freely.", "structures": "The lowest few forms of each molecule and the lowest path's saddles were relaxed in ωB97X-D3(BJ), in def2-TZVP with def2-SVP on C and H. So were that path's intermediates, and the reactants' complex and the deepest one where the potential binds them by over 34 kJ/mol, in one whole spin. That functional also gave the harmonic vibrations (by finite differences), the dipoles, the Mayer bond orders and the Hirshfeld charges, whose free atoms are spherical, spin-restricted Hartree–Fock ones.", "energies": "Single points on those structures in def2-TZVPD, with no counterpoise correction. ωB97M-V is the main method, and each molecule has the spin that is lowest in it. Open shells are unrestricted, and so is a singlet saddle, pair's complex or molecule with a partly filled d shell, where ωB97X-D3(BJ) finds that lower. Those states were tested for stability only in that functional, from which the others start. The d⁰ molecules of Cr, Ru and Os were tested too, unless a doubt says otherwise, but are taken as open shells only where all four functionals prefer that by 8 kJ/mol or more, since exact exchange favours it. Other singlet molecules are restricted and untested. r²SCAN has no exact exchange, and usually puts barriers too low. Spin–orbit coupling is left out, but for the levels of free O, OH and halogen atoms, which are from separate first-order PBE0 runs in our DFT code.", "CCSD(T)": "On restricted Hartree–Fock orbitals with a frozen core, in def2-TZVPP, plus MP2's change on going to def2-QZVPP. It isn't extrapolated to a complete basis. Transition metals' outer s and p shells, and the d shells of Ga to Br and In to I, are correlated in these valence bases with no counterpoise correction, which overbinds their saddles and complexes (by up to 26 kJ/mol, or 39%, in a few tests in MP2).", "thermal_terms": "Ideal gases at 1 bar, of rigid rotors with unscaled harmonic vibrations, each in one conformer. The entropy of modes under about 100 cm⁻¹ is damped by Grimme's formula. All the methods share these terms.", "rates": "Transition-state theory from the free reactants over each saddle, with Eckart's tunnelling. That is in series with their meeting, as hard spheres 5 Å across, and with the products' parting, by detailed balance with such a meeting (or for a single product, with its falling apart at kT/h). They're forward rates, in the limit of high pressure, with any complex in a steady state. An error of 10 kJ/mol changes one eightfold at 300 °C. The shared entropies' error can be tenfold too, and isn't in the spread."}, "known_errors": ["Against measurements on small molecules, ωB97M-V missed three of our five marks. Its reaction enthalpies are off by 7 kJ/mol on average (8%) in 27 cases with no transition metal, which passed, and by 20 (24%) in 14 with one, which missed. Its 16 rates of abstraction are off threefold on average, which passed. Its 12 other rates are off twentyfold, and their changes between like cases by 106%, which missed. The worst are its only two of transition metals: Ti(NMe2)4 with NH3 is ten million times too slow, for no known reason, and Fe(CO)4 with H2, which changes spin, 20,000 times too fast. Its 20 activation energies are off by 7 kJ/mol (42%), which missed. In that order CCSD(T), which lacks that Ti case, is off by 6%, 16%, elevenfold, eightfold and 21%. Four more cases have no calculated rate. Nearly all the rates are of silanes and germanes, and none is of Mo, W, Ru, Rh or Ir, nor of an exchange between centres, a silylation, an addition to an oxo or a transfer of O.", "In 47 random cases with a rate, most of them small, a separate search from other random starts gave one over ten times higher in 1 (2%), by 300,000 times, and over ten times lower in 2.", "DFT refines only the potential's lowest saddle for a stage, unless that fails. "], "molecules": {"Ti(CH3)Cl3": {"spin": "singlet", "reacting_bonds": ["C–H 1.10 Å, order 0.91"], "dipole_D": 1.74, "symmetry_number": 3}, "NH2": {"spin": "doublet", "dipole_D": 1.95, "symmetry_number": 2}, "Ti(CH2)Cl3": {"spin": "doublet", "dipole_D": 2.14, "symmetry_number": 1}, "NH3": {"spin": "singlet", "reacting_bonds": ["N–H 1.01 Å, order 1.00"], "charges_e": ["N -0.33"], "dipole_D": 1.7, "symmetry_number": 3}}, "reaction_enthalpy_at_298_K_kJ_mol": {"ωB97M-V": -31.6, "PW6B95-D3(BJ)": -32.3, "PBE0-D3(BJ)": -31.8, "r²SCAN-D4": -32.1, "CCSD(T)": -31.4, "range": "0.9 kJ/mol, 3% of their mean size", "signs": "agree"}, "of_which_zero_point_kJ_mol": 5.7, "reaction_entropy_at_298_K_J_mol_K": 24.5, "ωB97M-V_reaction_free_energy_at_1_bar_kJ_mol": {"100 °C": -40.5, "200 °C": -42.4, "300 °C": -44.3, "400 °C": -46.0}, "paths": [{"whole_spin": "doublet", "tries": 312, "path": "The lowest found. A lower one may exist.", "stages": [{"saddle_between": "the reactants' complex and the products' complex, by descents in DFT", "imaginary_mode_cm-1": "1753i", "enthalpy_over_the_free_reactants_at_298_K_kJ_mol": {"ωB97M-V": 28.8, "PW6B95-D3(BJ)": 18.0, "PBE0-D3(BJ)": 10.2, "r²SCAN-D4": 1.9, "CCSD(T)": 28.7, "range": "26.9 kJ/mol, 154% of their mean size", "signs": "too near zero to tell"}, "of_which_zero_point_kJ_mol": -1.6, "entropy_at_298_K_J_mol_K": -125.7, "parting": ["C–H 1.29 Å, order 0.49"], "forming": ["N–H 1.30 Å, order 0.50"], "other_bonds_between_the_two": ["C–N 2.56 Å, order 0.14"], "charge_on_the_first_reactants_atoms_e": -0.01, "spin_on_them": 0.43, "structure_Å": "Ti 0.00 0.00 0.00; C -0.10 -0.43 -1.94; H -0.74 0.23 -2.54; H -0.26 -1.49 -2.16; H 1.11 -0.12 -2.28; Cl 0.35 2.14 0.10; Cl -1.93 -0.59 0.82; Cl 1.64 -1.24 0.73; N 2.27 -0.12 -2.87; H 2.64 -1.02 -2.55; H 2.02 -0.28 -3.85"}], "lowest_complexes_found": [{"what": "the products' complex", "enthalpy_over_the_free_reactants_at_298_K_kJ_mol": {"ωB97M-V": -94.7, "PW6B95-D3(BJ)": -92.9, "PBE0-D3(BJ)": -95.1, "r²SCAN-D4": -93.8, "range": "2.2 kJ/mol, 2% of their mean size", "signs": "agree"}, "entropy_at_298_K_J_mol_K": -136.2, "parting": ["C–H 2.92 Å, order 0.00"], "forming": ["N–H 1.02 Å, order 0.97"], "other_bonds_between_the_two": ["Ti–N 2.27 Å, order 0.41"], "charge_on_the_first_reactants_atoms_e": -0.11, "spin_on_them": 0.99}, {"what": "the reactants' complex", "enthalpy_over_the_free_reactants_at_298_K_kJ_mol": {"ωB97M-V": -56.0, "PW6B95-D3(BJ)": -67.6, "PBE0-D3(BJ)": -66.8, "r²SCAN-D4": -72.7, "range": "16.7 kJ/mol, 25% of their mean size", "signs": "agree"}, "entropy_at_298_K_J_mol_K": -147.4, "parting": ["C–H 1.09 Å, order 0.96"], "forming": ["N–H 2.33 Å, order 0.00"], "other_bonds_between_the_two": ["Ti–N 1.99 Å, order 0.80", "C–N 2.29 Å, order 0.25"], "charge_on_the_first_reactants_atoms_e": -0.08, "spin_on_them": 0.48}]}], "rates": {"°C": [100, 200, 300, 400], "log10_rate_constant_cm3_per_molecule_and_s": {"ωB97M-V": [-16.2, -15.6, -15.2, -14.8], "PW6B95-D3(BJ)": [-14.8, -14.5, -14.2, -14.0], "PBE0-D3(BJ)": [-13.9, -13.7, -13.5, -13.4], "r²SCAN-D4": [-13.0, -13.0, -12.9, -12.9], "CCSD(T)": [-16.2, -15.6, -15.2, -14.8], "range": [3.2, 2.6, 2.3, 1.9]}, "ωB97M-V_log10_chance_per_collision": [-7.0, -6.4, -6.0, -5.7], "ωB97M-V_limited_at_300_°C_by": "a saddle", "ωB97M-V_tunnelling_factor_at_the_highest_saddle": [7.9, 3.5, 2.4, 1.9]}, "run_times": ["search over shapes, conformers and spins, with the learned potential OrbMol-v2, 4 runs (3 to 8 atoms): 9 to 20 s each on 4 vCPUs (AMD EPYC, Intel Xeon).", "ωB97X-D3(BJ) relaxations and vibrations, and single points in four functionals, in PySCF (8 atoms): 237 s on 8 vCPUs (AMD EPYC).", "ωB97X-D3(BJ) relaxations and vibrations, and single points in four functionals, in PySCF, 2 runs (3 to 4 atoms): 12 to 16 s each on 4 vCPUs (AMD EPYC).", "ωB97X-D3(BJ) relaxations and vibrations, and single points in four functionals, in PySCF (7 atoms): 847 s on 16 vCPUs (AMD EPYC).", "search for a reaction's path, with the learned potential OrbMol-v2, 2 runs (11 atoms): 185 to 284 s each on 16 vCPUs (AMD EPYC).", "ωB97X-D3(BJ) saddle search and vibrations, and single points in four functionals, in PySCF (11 atoms): 2,209 s on 8 vCPUs (AMD EPYC).", "ωB97X-D3(BJ) relaxation of a complex, its vibrations, and single points in four functionals, in PySCF, 2 runs (11 atoms): 1,184 to 1,267 s each on 8 vCPUs (AMD EPYC).", "CCSD(T) in a triple-zeta basis, and MP2 in that and a quadruple-zeta one, in PySCF (11 atoms): 5,705 s on 32 vCPUs (AMD EPYC).", "CCSD(T) in a triple-zeta basis, and MP2 in that and a quadruple-zeta one, in PySCF (8 atoms): 796 s on 8 vCPUs (AMD EPYC).", "CCSD(T) in a triple-zeta basis, and MP2 in that and a quadruple-zeta one, in PySCF, 2 runs (3 to 4 atoms): 8 to 11 s each on 4 vCPUs (AMD EPYC).", "CCSD(T) in a triple-zeta basis, and MP2 in that and a quadruple-zeta one, in PySCF (7 atoms): 1,995 s on 16 vCPUs (AMD EPYC)."]}